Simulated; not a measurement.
{"title": "Ordered monolayers of R–PO(OH)₂ (R = dodecyl) on bare monoclinic ZrO₂(001)", "method": "Plane-wave PAW DFT in VASP 6.6.1, at 0 K with no vibrations. rev-vdW-DF2 relaxed the structures, and r²SCAN+rVV10, optB88-vdW and BEEF-vdW are single points on those. The three vdW-DFs use VASP's recommended PAW datasets at 500 eV, and r²SCAN+rVV10 harder ones at 600 eV. The single points have real-space projectors, a dipole correction and on a metal a finer mesh of k-points than the relaxations. Smearing is Gaussian, of 0.15 eV on a metal and otherwise 0.03, and energies are extrapolated to none. At each density, rigid molecules with extended chains were packed from random starts, the learned potential PET-MAD-S with D3 relaxed and varied the best of those, and DFT relaxed the lowest few. The free molecule is the lowest of up to four conformers, with its chain extended. A second search on the potential began from the lowest arrangements of the heads and their protons that it had found with ethyl tails.", "known_errors": "This kind of calculation missed our marks against measured monolayers, each of which was compared at its measured density, or else at the one with the lowest energy per molecule. For 33 layers the change of work function was off by 0.5 to 0.6 eV (69 to 87%, by the functional), mostly too negative, which is about as poor as guessing one value. Only 8 of those were measured from a clean face, and there rev-vdW-DF2 was off by 0.4 eV (56%). The tilts of 22 were off by 23° (109%), mostly too large. The thicknesses of 13 were off by 18%, and the densities of 18 by 19%, both mostly too small. The energies are unchecked. A second, harder search of 55 random layers found a packing over 0.1 eV lower for 3 of them, by up to 0.3 eV (16%). It moved their changes of work function, which depend strongly on the packing, by about 0.14 eV (12%) on average, and by up to 1.6 eV. Finer k-points moved 16 layers' energies by at most 0.02 eV (0.3% on average). The layer is a perfect crystal with at most three molecules in its cell, on a flat face. So small a cell can space the heads unevenly, which overstates a layer's crowding. A real layer has disordered chains, domains and pinholes, and may rebuild the face, as thiolates do on Cu, Ag and Au by binding adatoms. The search started from the stated form of the head, with acidic protons free to move, so another form may be lower. No barrier to forming the layer, or to its falling apart, was calculated. The energies leave out the entropy that a gas loses on binding, and any solvent, so they don't by themselves say which density forms. ", "face": {"name": "bare monoclinic ZrO₂(001)", "made": "The slab was cut from the bulk crystal, with 4 trilayers, of which the lowest is held. Its back is bare and relaxed. It keeps the lattice constants of r²SCAN+rVV10, and was relaxed again in each layer's own cell.", "reference": "In some cells the clean face takes another form, which in rev-vdW-DF2 lowers its energy by 0.14 eV per nm², and changes its work function by +0.34 eV. The energies and changes of work function all count from that form, whose gain per area and vacuum level are from runs in one such cell."}, "molecule": {"formula": "C₁₂H₂₇O₃P", "smiles": "OP(=O)(O)CCCCCCCCCCCC", "R": "dodecyl"}, "equation": "R–PO(OH)₂ → RPO₃H* + H*", "notation": "* marks what is on the face, and a negative energy is downhill from the clean face and the gas. The H* is on one of the face's anions. A tilt is from the face's normal, and the thickness runs from the clean face's highest atom to each molecule's highest, both other than H, and is averaged over the cell's molecules. The change of work function is that of the vacuum level over the face, against that under the slab. It leaves out band bending.", "layers": [{"molecules_per_nm²": 3.73, "area_per_molecule_Å²": 26.8, "molecules_in_the_cell": 1, "k_points": "3×3", "energy_of_the_equation_per_molecule_eV": {"rev-vdW-DF2": -4.1, "r²SCAN+rVV10": -4.44, "optB88-vdW": -4.68, "BEEF-vdW": -3.19}, "energy_per_area_in_rev-vdW-DF2_eV_per_nm²": -15.3, "change_of_work_function_eV": {"rev-vdW-DF2": -1.62, "r²SCAN+rVV10": -1.64, "optB88-vdW": -1.63, "BEEF-vdW": -1.57}, "tilt_of_each_tail_degrees": [49], "thickness_Å": 12.1, "gauche_bonds_within_the_cell's_tails": 0, "each_molecule's_bonds_to_the_face_Å": ["O–Zr 2.21, O–Zr 2.27, O–Zr 2.48"], "packings_relaxed_with_the_potential": 240, "DFT's_other_packings_above_it_eV_per_molecule": [0.04, 0.15, 0.23], "notes_on_the_results": {"doubts": ["One of the face's O has moved by 0.8 Å under the layer, and the values include that change of the face."]}}, {"molecules_per_nm²": 2.48, "area_per_molecule_Å²": 40.2, "molecules_in_the_cell": 2, "k_points": "2×3", "energy_of_the_equation_per_molecule_eV": {"rev-vdW-DF2": -4.34, "r²SCAN+rVV10": -4.77, "optB88-vdW": -4.89, "BEEF-vdW": -3.35}, "energy_per_area_in_rev-vdW-DF2_eV_per_nm²": -10.8, "change_of_work_function_eV": {"rev-vdW-DF2": -2.07, "r²SCAN+rVV10": -2.09, "optB88-vdW": -2.07, "BEEF-vdW": -1.99}, "tilt_of_each_tail_degrees": [66, 65], "thickness_Å": 8.9, "gauche_bonds_within_the_cell's_tails": 0, "each_molecule's_bonds_to_the_face_Å": ["O–Zr 2.14, O–Zr 2.18, O–Zr 2.33, O–Zr 2.37, O–Zr 2.91", "O–Zr 2.24, O–Zr 2.25, O–Zr 2.28, O–Zr 2.33"], "packings_relaxed_with_the_potential": 462, "DFT's_other_packings_above_it_eV_per_molecule": [0.03, 0.07], "notes_on_the_results": {"doubts": ["Protons moved as it relaxed. In each cell the molecules have given 4 to the face, where by the equation they give 2. The values are of the relaxed structure.", "One of the face's O has moved by 2.8 Å under the layer, and the values include that change of the face."]}}], "between_the_densities": {"molecules_per_nm²_with_the_lowest_energy_per_molecule": {"rev-vdW-DF2": 2.48, "r²SCAN+rVV10": 2.48, "optB88-vdW": 2.48, "BEEF-vdW": 2.48}, "one_density_is_within_0.05_eV_of_the_lowest_in_every_method": true, "energy_of_each_added_molecule_eV": {"from 2.48 to 3.73 per nm²": {"rev-vdW-DF2": -3.6, "r²SCAN+rVV10": -3.8, "optB88-vdW": -4.3, "BEEF-vdW": -2.9}}, "note": "An added molecule's energy is a small difference between two layers, which magnifies their errors several times."}, "structure_of_one_layer": {"molecules_per_nm²": 3.73, "cell_Å": [[5.128, 0.0, 0.0], [0.0, 5.232, 0.0], [0.0, 0.0, 48.0]], "atoms_Å": ["O 4.07 3.73 1.00 held", "O 1.31 1.07 1.24 held", "Zr 2.83 5.00 1.90 held", "Zr 0.12 2.43 2.08 held", "O 1.55 3.73 2.69 held", "O 3.70 1.30 2.99 held", "O 3.97 3.99 3.60", "O 0.93 1.58 3.99", "Zr 2.51 2.83 4.51", "Zr 4.82 0.21 4.84", "O 1.26 4.18 5.34", "O 3.25 1.30 5.78", "O 3.65 3.88 6.21", "O 0.49 0.99 6.71", "Zr 2.12 4.99 7.17", "Zr 4.38 2.38 7.52", "O 0.88 3.59 8.01", "O 2.83 1.31 8.45", "O 3.24 3.97 8.87", "O 0.05 1.58 9.38", "Zr 1.71 2.76 9.83", "Zr 4.03 0.16 10.23", "O 0.55 4.23 10.69", "O 2.20 0.99 10.97", "O 3.13 3.43 11.46", "P 3.90 2.61 12.56", "O 4.52 1.31 12.05", "O 5.04 3.57 13.11", "C 2.85 2.35 14.00", "C 2.50 3.66 14.72", "C 1.51 3.46 15.86", "C 0.96 4.78 16.39", "C -0.01 4.62 17.56", "C -0.59 5.94 18.06", "C -1.57 5.78 19.22", "C -2.12 7.10 19.74", "C -3.10 6.93 20.91", "C -3.64 8.26 21.45", "C -4.62 8.10 22.61", "C -5.14 9.43 23.14", "H 0.38 3.96 12.29", "H 1.94 1.83 13.64", "H 3.39 1.65 14.66", "H 2.07 4.37 13.99", "H 3.43 4.13 15.09", "H 2.00 2.90 16.68", "H 0.67 2.83 15.51", "H 0.46 5.31 15.56", "H 1.80 5.44 16.70", "H 0.50 4.11 18.40", "H -0.84 3.95 17.26", "H -1.10 6.46 17.22", "H 0.24 6.62 18.36", "H -1.06 5.24 20.05", "H -2.40 5.12 18.91", "H -2.63 7.64 18.92", "H -1.29 7.75 20.06", "H -2.60 6.38 21.73", "H -3.94 6.29 20.59", "H -4.13 8.81 20.63", "H -2.79 8.89 21.77", "H -5.47 7.47 22.28", "H -4.13 7.53 23.42", "H -5.86 9.29 23.96", "H -5.64 10.01 22.35", "H -4.31 10.05 23.52", "H 1.50 0.25 10.96"]}, "run_times": ["rev-vdW-DF2 relaxation of a molecule in VASP, with the learned potential PET-MAD-S choosing the steps, 4 runs (43 atoms): 391 to 605 s each on 32 vCPUs (AMD EPYC, Intel Xeon).", "single points of a molecule in VASP, in rev-vdW-DF2, optB88-vdW, BEEF-vdW (43 atoms): 412 s on 32 vCPUs (AMD EPYC).", "single points of a molecule in VASP, in r²SCAN+rVV10 (43 atoms): 683 s on 32 vCPUs (AMD EPYC).", "search over packings with the learned potential PET-MAD-S and D3, 11 runs (37 to 67 atoms): 141 to 635 s each on 16 vCPUs (AMD EPYC, Intel Xeon).", "rev-vdW-DF2 relaxation in VASP, with the learned potential PET-MAD-S choosing the steps, 9 runs (67 to 158 atoms): 277 to 5,270 s each on 32 vCPUs (AMD EPYC, Intel Xeon).", "rev-vdW-DF2 relaxation in VASP, with the learned potential PET-MAD-S choosing the steps, 2 runs (24 atoms): 401 to 707 s each on 16 vCPUs (AMD EPYC, Intel Xeon).", "single points in VASP, in rev-vdW-DF2, optB88-vdW, BEEF-vdW, 3 runs (67 to 158 atoms): 208 to 1,435 s each on 32 vCPUs (AMD EPYC, Intel Xeon).", "single points in VASP, in r²SCAN+rVV10, 4 runs (24 to 158 atoms): 291 to 4,078 s each on 32 vCPUs (AMD EPYC, Intel Xeon).", "single points in VASP, in rev-vdW-DF2, with spin, 2 runs (67 to 158 atoms): 533 to 1,448 s each on 32 vCPUs (AMD EPYC, Intel Xeon).", "single points in VASP, in rev-vdW-DF2, optB88-vdW, BEEF-vdW (24 atoms): 414 s on 16 vCPUs (AMD EPYC).", "search over packings with the learned potential PET-MAD-S and D3, 11 runs (98 to 158 atoms): 797 to 2,725 s each on 32 vCPUs (AMD EPYC, Intel Xeon)."]}